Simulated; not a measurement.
{"material": "Pnma Ni₂Si(100) on R-3m NaInS₂(10-11)", "family": "metals on semiconductors and insulators", "design": {"substrate": "NaInS2", "film": "Ni2Si", "fit": 1}, "method": "One abrupt interface between two stoichiometric slabs in vacuum, at 0 K, with the film strained to the substrate. Indices are on the axes of each space group's standard setting. Each crystal was relaxed beforehand in r²SCAN+rVV10 in VASP. The learned potential PET-MAD ranked its faces and endings, and with D3 chose the arrangement, and but for magnetic metals and some other magnets set the film's thinning and inner displacements and each slab's far face, which DFT holds as they are. r²SCAN+rVV10 in our DFT code (PAW, 480 eV, dipole correction) relaxed up to 6 Å on each side of the interface, and the same atoms of each slab alone, for up to three pairs of endings. The values are those of the pair with the highest work of separation less the cost of its two cuts, which is the potential's less what the bare slabs gain in DFT. Band edges are those of the unstrained bulk crystals in HSE06, plus any spin–orbit shift from r²SCAN in VASP, lined up by the atoms' potentials in each slab's middle, and followed to the interface along any field there.", "check_against_measurements": {"summary": "The barriers were compared with published measurements on 249 pairs, whatever face was measured and with a pair's two barriers related by its measured gap, and were 0.45 eV off for electrons and 0.53 for holes (root mean square), with the largest misses on wide gaps. Their differences between two substrates under one metal beat predicting none, though for electrons only narrowly without the gaps of over 5 eV, but those between two metals on one substrate didn't: they were 0.44 eV off against 0.38, though 70% of those measured at 0.2 eV or more had the right sign. The works were compared with those of 62 pairs, mostly from liquid drops on ceramics or glass and then raised by 28% (the median by which the solid metals' calculated surface energies exceed their liquids' measured surface tensions), and were 0.76 J/m² too high on average, most of all on nitrides, SiC and diamond, and their differences were worse than predicting none (1.04 against 0.54 J/m²). The dipole is unchecked. Where two metals' barriers were calculated to differ by 0.65 eV or more, the measured difference was typically a third of that, so a ranking of metals is the calculation's, and may not hold in real contacts. The 25 electron barriers that were calculated at 0.6 eV or less, with 1.5 eV or more for holes, were 0.5 eV too low on average. About a fifth of the library was added after this comparison: most of its magnets, ordered alloys and semimetals, every crystal of over 24 atoms, and those with Pr, Nd or a noble gas. Eleven electron barriers with those metals, seven of them Cr's, were then 0.77 eV off, or 0.43 without Cr on BN, which was 2.2 eV too low. Three more were stopped unfinished.", "properties": {"electron barrier": {"bar": "missed, with an error in a change of substrate of 0.63 eV, against a bar of 0.40 and 1.31 for predicting no change", "least_change_taken_as_resolved": "0.65 eV"}, "hole barrier": {"bar": "missed, with an error in a change of substrate of 0.80 eV, against a bar of 0.40 and 1.71 for predicting no change", "least_change_taken_as_resolved": "0.8 eV"}}, "failed": {"a barrier's change between two metals on one substrate": "an error of 0.44 eV, against a bar of 0.40 and 0.38 for predicting no change", "work of separation": "an error in a change of 1.04 J/m², against a bar of 0.45 and 0.54 for predicting no change"}}, "known_limit": "Against measurements of liquid metals on crystals with a gap, this method's works of separation did worse than predicting no change. They are those of ideal, clean faces, and can be many times the measured ones, above all on diamond, SiC and nitrides. Our DFT code often warns that a k-mesh, which is shifted off Γ, lacks the crystal's symmetry. For 107 bulk crystals with that warning, the HSE06 gaps were within 0.1 eV of VASP's. Its effect on the slabs is untested.", "warnings": ["Nothing tests how far the two crystals would react in time, or whether this interface could be grown. Other faces, endings or oxygen contents can give very different values."], "caution": "Some of these results are doubtful; see the notes after them.", "substrate": {"formula": "NaInS2", "space_group": "R-3m", "lattice_lengths_A": [3.808, 3.808, 19.697], "face": "(10-11)", "cells_in_the_ending": 2, "outer_planes_before_relaxing": "Na, S₂ at 0.8 Å, In₂ at 1.6 Å, S₂ at 2.5 Å", "on_the_relaxed_bare_face": "each element's outermost atom lies at a depth of 0.0 Å for Na, 0.5 Å for S and 1.6 Å for In", "hse06_gap_eV": 2.8, "r2scan_rvv10_gap_without_spin_orbit_coupling_eV": 2.29, "spin_orbit_coupling_included": true, "bare_ionisation_energy_eV": 5.75, "bare_electron_affinity_eV": 2.95}, "film": {"formula": "Ni2Si", "space_group": "Pnma", "lattice_lengths_A": [4.913, 3.698, 6.996], "face": "(100)", "cells_in_the_ending": 1, "outer_planes_before_relaxing": "Ni, NiSi at 0.7 Å, NiSi at 1.3 Å, Ni at 2.0 Å", "on_the_relaxed_bare_face": "each element's outermost atom lies at a depth of 0.0 Å for Ni and 0.6 Å for Si", "note": "The lattice lengths are the unstrained crystal's, and the bare levels the strained film's.", "bare_work_function_eV": 4.82}, "fit": "4 cells of Ni₂Si(100) on 4 of NaInS₂(10-11), with [010] along [1-210], in 101.4 Å² and 216 atoms; the film is strained by +3.0% and −4.9% in the plane and +1.8% along its normal", "values": {"electron_barrier_eV": 0.84, "hole_barrier_eV": 1.96, "work_of_separation_J_per_m2": 1.43, "shortest_distance_across_A": 2.2, "interface_dipole_eV": 1.03}, "standard_errors": {}, "definitions": {"electron_barrier_eV": "The substrate's conduction edge less the Fermi level.", "hole_barrier_eV": "The Fermi level less the substrate's valence edge.", "work_of_separation_J_per_m2": "The energy to part the interface into two relaxed slabs, with the film still strained.", "shortest_distance_across_A": "The shortest distance between an atom of the substrate and one of the film.", "interface_dipole_eV": "How far joining raises the film's levels against the substrate's, from where a common vacuum level puts them."}, "search": ["the learned potential PET-MAD, with D3's dispersion, relaxed 48 placings of 3 pairs of endings, and has a work of separation of 1.50 J/m² for this one", "NaInS₂(10-11) is made neutral by a partly filled outer plane, and ends, before relaxing and in 2 cells of its face, in Na, S₂ at 0.8 Å, In₂ at 1.6 Å, S₂ at 2.5 Å", "Ni₂Si ends, before relaxing and in one cell of its face, in Ni, NiSi at 0.7 Å, NiSi at 1.3 Å, Ni at 2.0 Å"], "other_endings": ["in the same DFT with Ni₂Si ending in Ni, Ni at 0.4 Å, NiSi at 1.1 Å, NiSi at 1.7 Å, which ranks 0.23 J/m² behind: electron barrier 1.04 eV, hole barrier 1.77 eV, dipole +0.68 eV and work of separation 1.18 J/m², with a bare work function of 4.67 eV for Ni₂Si and Ni–S nearest across (its joined cell's furthest atom, of Na, moved 0.78 Å)", "in the same DFT with Ni₂Si ending in NiSi, NiSi at 0.7 Å, Ni at 1.4 Å, Ni at 1.8 Å, which ranks 0.48 J/m² behind: electron barrier 0.40 eV, hole barrier 2.41 eV, dipole +1.22 eV and work of separation 0.95 J/m², with a bare work function of 4.57 eV for Ni₂Si and Ni–S nearest across (its joined cell's furthest atom, of S, moved 0.42 Å)"], "bonding": "shortest distance across 2.20 Å (Ni–S, the film's atom first); contacts within 1.17 times their covalent radii and 0.7 Å of both atoms' shortest: Ni–S 7.9 per nm² at 2.20–2.28 Å, Si–S 1.0 per nm² at 2.32 Å, Ni–In 3.9 per nm² at 2.46–2.60 Å, Ni–Na 6.9 per nm² at 2.75–3.26 Å, Si–Na 4.9 per nm² at 2.86–3.22 Å", "structure": {"cell_A": [[-7.615, 0.0, 0.0], [3.808, -13.314, 0.0], [0.0, 0.0, 44.8]], "symbols": "Na S S In In S S Na Na S S In In S S Na Na S S In In S S Na Na S S In In S S Na Na S S In In S S Na Na S S In In S S Na Na S S In In S S Na Na S S In In S S Na Na S S In In S S Na Na S S In In S S Na Na S S In In S S Na Na S S In In S S Na Ni Ni Si Si Ni Ni Ni Ni Si Si Ni Ni Ni Ni Si Si Ni Ni Ni Ni Si Si Ni Ni Ni Ni Si Si Ni Ni Ni Ni Si Si Ni Ni Ni Ni Si Si Ni Ni Ni Ni Si Si Ni Ni Ni Ni Si Si Ni Ni Ni Ni Si Si Ni Ni Ni Ni Si Si Ni Ni Ni Ni Si Si Ni Ni Ni Ni Si Si Ni Ni Ni Ni Si Si Ni Ni Ni Ni Si Si Ni Ni Ni Ni Si Si Ni Ni Ni Ni Si Si Ni Ni Ni Ni Si Si Ni Ni Ni Ni Si Si Ni Ni Ni Ni Si Si Ni Ni", "substrate_atoms": 96, "positions_from_the_learned_potential_A": [[-3.85, -3.02, 6.54], [-1.92, -1.17, 7.0], [-5.68, -1.04, 6.94], [-5.73, -6.56, 8.07], [-1.88, -6.48, 8.08], [-3.83, -4.71, 8.71], [0.02, -4.77, 8.75], [-1.87, -2.74, 9.46], [-5.75, -2.72, 9.45], [0.02, -0.78, 10.45], [-3.83, -0.77, 10.44], [-3.81, -5.75, 11.22], [-0.0, -5.76, 11.2], [-1.9, -4.15, 12.04], [-5.71, -4.15, 12.04], [-0.0, -2.18, 12.83], [-3.81, -2.18, 12.83], [-5.71, -0.2, 13.61], [-1.9, -0.2, 13.61], [-1.9, -5.23, 14.45], [-5.71, -5.23, 14.45], [-0.0, -3.61, 15.3], [-3.81, -3.61, 15.3], [-5.71, -1.63, 16.08], [-1.9, -1.63, 16.08], [-1.9, -6.31, 16.86], [-5.71, -6.31, 16.86], [-0.0, -4.69, 17.71], [-3.81, -4.69, 17.71], [-5.71, -3.06, 18.55], [-1.9, -3.06, 18.55], [-3.81, -1.09, 19.33], [-0.0, -1.09, 19.33], [-0.0, -5.77, 20.12], [-3.81, -5.77, 20.12], [-5.7, -4.16, 20.97], [-1.88, -4.15, 20.93], [-3.77, -2.49, 21.79], [0.05, -2.57, 21.87], [-1.85, -0.63, 22.47], [-5.74, -0.62, 22.52], [-5.6, -5.16, 23.44], [-1.9, -5.14, 23.36], [-3.65, -3.37, 24.21], [0.16, -3.68, 24.3], [-1.63, -1.76, 25.05], [-5.54, -1.71, 25.1], [-3.08, -6.27, 25.43], [-1.94, -9.68, 6.54], [-0.02, -7.82, 7.0], [-3.78, -7.7, 6.94], [-3.82, -13.22, 8.07], [0.03, -13.14, 8.08], [-1.92, -11.37, 8.71], [1.92, -11.43, 8.75], [0.04, -9.4, 9.46], [-3.85, -9.37, 9.45], [1.92, -7.44, 10.45], [-1.93, -7.43, 10.44], [-1.9, -12.4, 11.22], [1.9, -12.42, 11.2], [-0.0, -10.81, 12.04], [-3.81, -10.81, 12.04], [1.9, -8.83, 12.83], [-1.9, -8.83, 12.83], [-3.81, -6.86, 13.61], [-0.0, -6.86, 13.61], [-0.0, -11.89, 14.45], [-3.81, -11.89, 14.45], [1.9, -10.27, 15.3], [-1.9, -10.27, 15.3], [-3.81, -8.29, 16.08], [-0.0, -8.29, 16.08], [-0.0, -12.97, 16.86], [-3.81, -12.97, 16.86], [1.9, -11.35, 17.71], [-1.9, -11.35, 17.71], [-3.81, -9.72, 18.55], [-0.0, -9.72, 18.55], [-1.9, -7.75, 19.33], [1.9, -7.75, 19.33], [1.9, -12.43, 20.12], [-1.9, -12.43, 20.12], [-3.82, -10.8, 20.92], [-0.03, -10.78, 20.88], [-1.95, -9.22, 21.94], [1.83, -9.2, 21.83], [0.04, -7.17, 22.77], [-3.87, -7.24, 22.52], [-3.86, -12.01, 23.27], [-0.02, -11.95, 23.23], [-2.02, -10.58, 24.17], [1.88, -10.48, 24.07], [-0.63, -8.34, 25.38], [-4.57, -8.4, 25.14], [0.37, -13.13, 25.49], [0.52, -13.29, 38.26], [-3.29, -4.29, 37.51], [-3.29, -2.09, 37.51], [2.42, -12.11, 37.61], [-1.39, -0.94, 36.92], [-1.39, -3.29, 36.32], [0.52, -12.86, 35.93], [-3.29, -1.86, 35.19], [-3.29, -4.07, 35.14], [-1.39, -0.73, 34.65], [2.42, -11.83, 34.57], [-1.39, -2.86, 33.8], [0.52, -13.27, 33.5], [-3.29, -4.29, 32.82], [-3.29, -2.08, 32.61], [2.42, -12.07, 32.3], [-1.39, -0.96, 32.08], [-1.4, -3.29, 31.38], [0.52, -12.83, 31.08], [-3.31, -1.84, 30.3], [-3.29, -4.07, 30.24], [-1.42, -0.75, 29.71], [2.43, -11.84, 29.7], [-1.4, -2.9, 28.94], [0.48, -13.25, 28.56], [-3.22, -4.32, 27.93], [-3.33, -2.11, 27.75], [2.43, -12.08, 27.39], [-1.44, -0.99, 27.18], [-1.16, -3.36, 26.5], [0.52, -6.64, 38.26], [0.52, -10.94, 37.51], [0.52, -8.75, 37.51], [-5.19, -5.45, 37.61], [-5.19, -7.6, 36.92], [2.42, -9.95, 36.32], [0.52, -6.2, 35.93], [0.52, -8.52, 35.19], [0.52, -10.73, 35.14], [-5.19, -7.39, 34.65], [-5.19, -5.18, 34.57], [2.42, -9.52, 33.8], [0.52, -6.62, 33.5], [0.52, -10.94, 32.82], [0.52, -8.74, 32.61], [-5.2, -5.41, 32.3], [-5.2, -7.62, 32.08], [2.42, -9.95, 31.37], [0.51, -6.2, 31.09], [0.54, -8.51, 30.35], [0.52, -10.72, 30.19], [-5.17, -7.41, 29.74], [-5.2, -5.2, 29.72], [2.37, -9.52, 28.92], [0.59, -6.69, 28.54], [0.5, -10.93, 27.89], [0.53, -8.78, 27.32], [-5.16, -5.42, 27.42], [-5.15, -7.62, 27.16], [2.41, -10.01, 26.5], [-3.29, -13.29, 38.26], [0.52, -4.29, 37.51], [0.52, -2.09, 37.51], [-1.39, -12.11, 37.61], [-5.19, -0.94, 36.92], [-5.19, -3.29, 36.32], [-3.29, -12.86, 35.93], [0.52, -1.86, 35.19], [0.52, -4.07, 35.14], [-5.19, -0.73, 34.65], [-1.39, -11.83, 34.57], [-5.2, -2.86, 33.8], [-3.29, -13.27, 33.5], [0.52, -4.29, 32.82], [0.52, -2.08, 32.61], [-1.39, -12.07, 32.3], [-5.2, -0.96, 32.08], [-5.19, -3.29, 31.38], [-3.29, -12.87, 31.09], [0.49, -1.85, 30.29], [0.52, -4.07, 30.3], [-5.22, -0.74, 29.71], [-1.39, -11.85, 29.71], [-5.19, -2.89, 28.95], [-3.34, -13.28, 28.56], [0.6, -4.29, 28.02], [0.48, -2.11, 27.72], [-1.48, -12.05, 27.41], [-5.26, -0.98, 27.22], [-5.0, -3.34, 26.5], [-3.29, -6.64, 38.26], [-3.29, -10.94, 37.51], [-3.29, -8.75, 37.51], [-1.39, -5.45, 37.61], [-1.39, -7.6, 36.92], [-1.39, -9.95, 36.32], [-3.29, -6.2, 35.93], [-3.29, -8.52, 35.19], [-3.29, -10.73, 35.14], [-1.39, -7.39, 34.65], [-1.39, -5.18, 34.57], [-1.39, -9.52, 33.8], [-3.29, -6.62, 33.5], [-3.29, -10.94, 32.82], [-3.29, -8.74, 32.61], [-1.39, -5.41, 32.3], [-1.39, -7.62, 32.08], [-1.37, -9.95, 31.37], [-3.3, -6.2, 31.09], [-3.27, -8.52, 30.28], [-3.29, -10.74, 30.33], [-1.35, -7.41, 29.73], [-1.38, -5.2, 29.74], [-1.31, -9.54, 28.93], [-3.28, -6.61, 28.61], [-3.33, -10.93, 28.06], [-3.29, -8.76, 27.73], [-1.26, -5.39, 27.45], [-1.4, -7.59, 27.32], [-1.6, -9.97, 26.52]], "relaxed_positions_A": [[-3.85, -3.02, 6.54], [-1.92, -1.17, 7.0], [-5.68, -1.04, 6.94], [-5.73, -6.56, 8.07], [-1.88, -6.48, 8.08], [-3.83, -4.71, 8.71], [0.02, -4.77, 8.75], [-1.87, -2.74, 9.46], [-5.75, -2.72, 9.45], [0.02, -0.78, 10.45], [-3.83, -0.77, 10.44], [-3.81, -5.75, 11.22], [-0.0, -5.76, 11.2], [-1.9, -4.15, 12.04], [-5.71, -4.15, 12.04], [0.0, -2.18, 12.83], [-3.81, -2.18, 12.83], [-5.71, -0.2, 13.61], [-1.9, -0.2, 13.61], [-1.9, -5.23, 14.45], [-5.71, -5.23, 14.45], [0.0, -3.61, 15.3], [-3.81, -3.61, 15.3], [-5.71, -1.63, 16.08], [-1.9, -1.63, 16.08], [-1.9, -6.31, 16.86], [-5.71, -6.31, 16.86], [0.0, -4.69, 17.71], [-3.81, -4.69, 17.71], [-5.71, -3.06, 18.55], [-1.9, -3.06, 18.55], [-3.81, -1.09, 19.33], [0.0, -1.09, 19.33], [0.0, -5.77, 20.12], [-3.81, -5.77, 20.12], [-5.7, -4.16, 21.0], [-1.88, -4.14, 20.97], [-3.77, -2.5, 21.82], [0.04, -2.57, 21.86], [-1.85, -0.64, 22.48], [-5.73, -0.64, 22.55], [-5.63, -5.18, 23.39], [-1.91, -5.18, 23.35], [-3.63, -3.42, 24.29], [0.16, -3.74, 24.37], [-1.59, -1.73, 25.04], [-5.52, -1.69, 25.11], [-3.04, -6.39, 25.43], [-1.94, -9.68, 6.54], [-0.02, -7.82, 7.0], [-3.78, -7.7, 6.94], [-3.82, -13.22, 8.07], [0.03, -13.14, 8.08], [-1.92, -11.37, 8.71], [1.92, -11.43, 8.75], [0.04, -9.4, 9.46], [-3.85, -9.37, 9.45], [1.92, -7.44, 10.45], [-1.93, -7.43, 10.44], [-1.9, -12.4, 11.22], [1.9, -12.42, 11.2], [0.0, -10.81, 12.04], [-3.81, -10.81, 12.04], [1.9, -8.83, 12.83], [-1.9, -8.83, 12.83], [-3.81, -6.86, 13.61], [0.0, -6.86, 13.61], [0.0, -11.89, 14.45], [-3.81, -11.89, 14.45], [1.9, -10.27, 15.3], [-1.9, -10.27, 15.3], [-3.81, -8.29, 16.08], [0.0, -8.29, 16.08], [0.0, -12.97, 16.86], [-3.81, -12.97, 16.86], [1.9, -11.35, 17.71], [-1.9, -11.35, 17.71], [-3.81, -9.72, 18.55], [0.0, -9.72, 18.55], [-1.9, -7.75, 19.33], [1.9, -7.75, 19.33], [1.9, -12.43, 20.12], [-1.9, -12.43, 20.12], [-3.81, -10.81, 20.94], [-0.02, -10.78, 20.91], [-1.94, -9.22, 21.93], [1.85, -9.23, 21.83], [0.08, -7.2, 22.83], [-3.86, -7.23, 22.52], [-3.84, -12.03, 23.25], [-0.03, -11.94, 23.24], [-2.03, -10.57, 24.22], [1.9, -10.53, 24.13], [-0.7, -8.3, 25.39], [-4.87, -8.24, 25.08], [0.38, -13.16, 25.48], [0.53, -13.31, 38.36], [-3.28, -4.3, 37.61], [-3.28, -2.1, 37.6], [2.43, -12.12, 37.7], [-1.38, -0.96, 37.02], [-1.38, -3.3, 36.42], [0.53, -12.87, 36.02], [-3.28, -1.88, 35.29], [-3.28, -4.09, 35.24], [-1.38, -0.75, 34.74], [2.43, -11.85, 34.67], [-1.38, -2.87, 33.89], [0.53, -13.29, 33.6], [-3.28, -4.3, 32.92], [-3.28, -2.1, 32.71], [2.43, -12.09, 32.39], [-1.38, -0.97, 32.18], [-1.39, -3.34, 31.43], [0.53, -12.76, 31.12], [-3.31, -1.83, 30.42], [-3.28, -4.04, 30.18], [-1.4, -0.71, 29.84], [2.43, -11.83, 29.65], [-1.39, -2.82, 28.98], [0.5, -13.3, 28.6], [-3.2, -4.35, 27.93], [-3.29, -2.14, 27.72], [2.46, -12.09, 27.35], [-1.41, -0.99, 27.16], [-1.15, -3.36, 26.53], [0.53, -6.65, 38.36], [0.53, -10.96, 37.61], [0.53, -8.76, 37.6], [-5.18, -5.46, 37.7], [-5.18, -7.62, 37.02], [2.43, -9.96, 36.42], [0.53, -6.22, 36.02], [0.53, -8.53, 35.29], [0.53, -10.75, 35.24], [-5.18, -7.4, 34.74], [-5.18, -5.19, 34.67], [2.43, -9.53, 33.89], [0.53, -6.63, 33.6], [0.53, -10.96, 32.92], [0.53, -8.76, 32.71], [-5.19, -5.43, 32.39], [-5.19, -7.63, 32.18], [2.42, -10.01, 31.42], [0.52, -6.13, 31.14], [0.54, -8.49, 30.48], [0.52, -10.68, 30.13], [-5.18, -7.38, 29.85], [-5.19, -5.18, 29.69], [2.38, -9.45, 28.96], [0.57, -6.72, 28.61], [0.51, -10.96, 27.87], [0.52, -8.8, 27.31], [-5.14, -5.43, 27.39], [-5.16, -7.62, 27.18], [2.43, -9.99, 26.51], [-3.28, -13.31, 38.36], [0.53, -4.3, 37.61], [0.53, -2.1, 37.6], [-1.38, -12.12, 37.7], [-5.18, -0.96, 37.02], [-5.18, -3.3, 36.42], [-3.28, -12.87, 36.02], [0.53, -1.88, 35.29], [0.53, -4.09, 35.24], [-5.18, -0.75, 34.74], [-1.38, -11.85, 34.67], [-5.19, -2.87, 33.89], [-3.28, -13.29, 33.6], [0.53, -4.3, 32.92], [0.53, -2.1, 32.71], [-1.38, -12.09, 32.39], [-5.19, -0.97, 32.18], [-5.18, -3.34, 31.43], [-3.29, -12.79, 31.13], [0.5, -1.83, 30.43], [0.53, -4.04, 30.24], [-5.21, -0.72, 29.84], [-1.39, -11.84, 29.68], [-5.19, -2.81, 28.99], [-3.32, -13.33, 28.61], [0.62, -4.32, 28.0], [0.51, -2.13, 27.69], [-1.47, -12.07, 27.4], [-5.23, -0.98, 27.22], [-4.97, -3.35, 26.52], [-3.28, -6.65, 38.36], [-3.28, -10.96, 37.61], [-3.28, -8.76, 37.6], [-1.38, -5.46, 37.7], [-1.38, -7.62, 37.02], [-1.38, -9.96, 36.42], [-3.28, -6.22, 36.02], [-3.28, -8.53, 35.29], [-3.28, -10.75, 35.24], [-1.38, -7.4, 34.74], [-1.38, -5.19, 34.67], [-1.38, -9.53, 33.89], [-3.28, -6.63, 33.6], [-3.28, -10.96, 32.92], [-3.28, -8.76, 32.71], [-1.38, -5.43, 32.39], [-1.38, -7.63, 32.18], [-1.37, -10.0, 31.42], [-3.29, -6.13, 31.14], [-3.27, -8.5, 30.42], [-3.29, -10.69, 30.26], [-1.35, -7.39, 29.83], [-1.36, -5.19, 29.71], [-1.29, -9.48, 28.98], [-3.3, -6.65, 28.66], [-3.32, -10.96, 28.03], [-3.3, -8.79, 27.73], [-1.24, -5.4, 27.43], [-1.41, -7.59, 27.35], [-1.59, -9.98, 26.56]], "largest_force_eV_per_A": 0.028}, "notes_on_the_results": {"warnings": ["NaInS₂'s bare levels, and so the dipole, are those of its partly filled plane, and may be far from a real surface's. So may the line-up, where the crystals hardly bond.", "The joined cell has rearranged, moving an atom of Na in NaInS₂ by 1.2 Å, and another search could end elsewhere."]}, "run_times": ["structure search with the learned potential PET-MAD and D3 (216 atoms): 777 s on 16 vCPUs (AMD EPYC).", "r²SCAN+rVV10 potentials and edges of a bulk crystal in our DFT code (4 atoms): 4 s on 16 vCPUs (AMD EPYC).", "HSE06 band edges of a bulk crystal in our DFT code (4 atoms): 7 s on 16 vCPUs (AMD EPYC).", "r²SCAN+rVV10 relaxation of a slab in our DFT code, 7 runs (96 to 216 atoms): 102 to 1,723 s each on 16 vCPUs (Intel Xeon).", "r²SCAN+rVV10 single point of a slab in our DFT code, 3 runs (216 atoms): 548 to 615 s each on 60 vCPUs (Intel Xeon).", "r²SCAN+rVV10 single point of a slab in our DFT code, 4 runs (96 to 120 atoms): 131 to 426 s each on 16 vCPUs (Intel Xeon)."]}